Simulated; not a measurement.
{"series": "added H (2 for each (1×1) cell), on bare (10-10) faces of the class: nitride", "what_changes": "the material, and with it the slab's cell and thickness", "about": "These values are gathered from the members' own records, and the series may have further members that aren't given here. A pair of members is compared in the methods that have both. The methods disagree on it if two put it in opposite orders, each by more than any stated margin, and it's otherwise too close to tell if one is within that margin. Signs are counted likewise. A percentage is null where the mean size is within the margin. Agreement between methods doesn't show that they're right.", "quantities": [{"quantity": "the mean energy of 1/2 H₂(g) → H(surface), in eV", "methods_and_checks": ["r²SCAN+rVV10, on the lowest structures that a search on learned potentials and DFT's relaxations found. A mean or a change counts from the starting surface. RPBE, rev-vdW-DF2 and HSE06 are single points on the r²SCAN+rVV10 structures and lattice, and of those only rev-vdW-DF2 has dispersion. The cell keeps the untreated lattice, so a modified layer can be strained. Energies have no zero-point, thermal or spin–orbit terms, and none is a barrier. These values haven't been checked against measurements."], "members": [{"member": "bare AlN(10-10), at 13.0 per nm²", "note": "The added atoms lie on the surface, and break none of its back bonds.", "r²SCAN+rVV10": -0.85, "RPBE": -0.69, "rev-vdW-DF2": -0.78, "HSE06": -0.84}, {"member": "bare GaN(10-10), at 12.2 per nm²", "note": "The added atoms lie on the surface, and break none of its back bonds.", "r²SCAN+rVV10": -0.95, "RPBE": -0.76, "rev-vdW-DF2": -0.86, "HSE06": -0.94}], "agreement": {"margin": 0.03, "all methods": {"on_each_member's_sign": {"agree": 2, "disagree": 0}, "on_each_pair's_order": {"agree": 1, "disagree": 0}}, "RPBE against r²SCAN+rVV10": {"on_each_member's_sign": {"agree": 2, "disagree": 0}, "on_each_pair's_order": {"agree": 1, "disagree": 0}, "mean_difference": 0.175, "mean_absolute_difference_as_percent_of_the_mean_size": 19.4, "mean_absolute_difference_in_changes_between_members_as_percent_of_their_mean_size": 30.0}, "rev-vdW-DF2 against r²SCAN+rVV10": {"on_each_member's_sign": {"agree": 2, "disagree": 0}, "on_each_pair's_order": {"agree": 1, "disagree": 0}, "mean_difference": 0.08, "mean_absolute_difference_as_percent_of_the_mean_size": 8.9, "mean_absolute_difference_in_changes_between_members_as_percent_of_their_mean_size": 20.0}, "HSE06 against r²SCAN+rVV10": {"on_each_member's_sign": {"agree": 2, "disagree": 0}, "on_each_pair's_order": {"agree": 1, "disagree": 0}, "mean_difference": 0.01, "mean_absolute_difference_as_percent_of_the_mean_size": 1.1, "mean_absolute_difference_in_changes_between_members_as_percent_of_their_mean_size": 0.0}}}, {"quantity": "the rise of the vacuum level over the slab's inside, in eV", "methods_and_checks": ["r²SCAN+rVV10, on the lowest structures that a search on learned potentials and DFT's relaxations found. A mean or a change counts from the starting surface. RPBE, rev-vdW-DF2 and HSE06 are single points on the r²SCAN+rVV10 structures and lattice, and of those only rev-vdW-DF2 has dispersion. The cell keeps the untreated lattice, so a modified layer can be strained. Energies have no zero-point, thermal or spin–orbit terms, and none is a barrier. These values haven't been checked against measurements."], "members": [{"member": "bare AlN(10-10), at 13.0 per nm²", "r²SCAN+rVV10": 1.13, "RPBE": 1.14, "rev-vdW-DF2": 0.99, "HSE06": 1.19}, {"member": "bare GaN(10-10), at 12.2 per nm²", "r²SCAN+rVV10": -0.1, "RPBE": 0.0, "rev-vdW-DF2": -0.19, "HSE06": 0.04}], "agreement": {"margin": 0.03, "all methods": {"on_each_member's_sign": {"agree": 1, "disagree": 1}, "on_each_pair's_order": {"agree": 1, "disagree": 0}}, "RPBE against r²SCAN+rVV10": {"on_each_member's_sign": {"agree": 1, "disagree": 0, "too_close_to_tell": 1}, "on_each_pair's_order": {"agree": 1, "disagree": 0}, "mean_difference": 0.055, "mean_absolute_difference_as_percent_of_the_mean_size": 8.9, "mean_absolute_difference_in_changes_between_members_as_percent_of_their_mean_size": 7.3}, "rev-vdW-DF2 against r²SCAN+rVV10": {"on_each_member's_sign": {"agree": 2, "disagree": 0}, "on_each_pair's_order": {"agree": 1, "disagree": 0}, "mean_difference": -0.115, "mean_absolute_difference_as_percent_of_the_mean_size": 18.7, "mean_absolute_difference_in_changes_between_members_as_percent_of_their_mean_size": 4.1}, "HSE06 against r²SCAN+rVV10": {"on_each_member's_sign": {"agree": 1, "disagree": 1}, "on_each_pair's_order": {"agree": 1, "disagree": 0}, "mean_difference": 0.1, "mean_absolute_difference_as_percent_of_the_mean_size": 16.3, "mean_absolute_difference_in_changes_between_members_as_percent_of_their_mean_size": 6.5}}}]}